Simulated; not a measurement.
{"material": "Fdd2 TiP₂S₆(110) on P6₃/mmc InSe(0001)", "family": "junctions of semiconductors and insulators", "design": {"substrate": "InSe", "film": "TiP2S6", "fit": 1}, "method": "One abrupt interface between two stoichiometric slabs in vacuum, at 0 K, with the film strained to the substrate. Indices are on the axes of each space group's standard setting. Each crystal was relaxed beforehand in r²SCAN+rVV10 in VASP. The learned potential PET-MAD ranked its faces and endings, and with D3 chose the arrangement, and but for magnetic metals and some other magnets set the film's thinning and inner displacements and each slab's far face, which DFT holds as they are. r²SCAN+rVV10 in our DFT code (PAW, 480 eV, dipole correction) relaxed up to 6 Å on each side of the interface, and the same atoms of each slab alone, for up to three pairs of endings. The values are those of the pair with the highest work of separation less the cost of its two cuts, which is the potential's less what the bare slabs gain in DFT. Band edges are those of the unstrained bulk crystals in HSE06, plus any spin–orbit shift from r²SCAN in VASP, lined up by the atoms' potentials in each slab's middle, and followed to the interface along any field there.", "check_against_measurements": {"summary": "The valence offsets were compared with published measurements on 103 pairs, whatever face was measured, and the conduction offsets on 40, many of them derived from measured gaps. They were 0.91 and 0.93 eV off (root mean square). Half of the valence offsets were within 0.38 eV, but 19 missed by over 1 eV, and the worst by 3.9 eV. Sorted afterwards, those with a face that is said to be made neutral by a partly filled plane, or with a warning of a field, did no better than predicting no change, and those with a gap of over 6 eV were about 1.2 eV off. The work and the dipole are unchecked. About a fifth of the library was added after this comparison: most of its magnets, ordered alloys and semimetals, every crystal of over 24 atoms, and those with Pr, Nd or a noble gas.", "properties": {"valence offset": {"bar": "missed, with a mean error in a change of 0.92 eV, against a bar of 0.35 and 1.76 for predicting no change", "least_change_taken_as_resolved": "0.95 eV"}, "conduction offset": {"bar": "missed, with a mean error in a change of 0.70 eV, against a bar of 0.35 and 1.42 for predicting no change", "least_change_taken_as_resolved": "0.95 eV"}}}, "known_limit": "Our DFT code often warns that a k-mesh, which is shifted off Γ, lacks the crystal's symmetry. For 107 bulk crystals with that warning, the HSE06 gaps were within 0.1 eV of VASP's. Its effect on the slabs is untested.", "warnings": ["Nothing tests how far the two crystals would react in time, or whether this interface could be grown. Other faces, endings or oxygen contents can give very different values."], "caution": "Some of these results are doubtful; see the notes after them.", "substrate": {"formula": "InSe", "space_group": "P6_3/mmc", "lattice_lengths_A": [4.026, 4.026, 16.911], "face": "(0001)", "cells_in_the_ending": 1, "outer_planes_before_relaxing": "Se, In at 1.3 Å", "on_the_relaxed_bare_face": "each element's outermost atom lies at a depth of 0.0 Å for Se and 1.3 Å for In", "hse06_gap_eV": 1.12, "r2scan_rvv10_gap_without_spin_orbit_coupling_eV": 0.81, "spin_orbit_coupling_included": true, "bare_ionisation_energy_eV": 5.69, "bare_electron_affinity_eV": 4.57}, "film": {"formula": "TiP2S6", "space_group": "Fdd2", "lattice_lengths_A": [7.633, 11.07, 21.064], "face": "(110)", "cells_in_the_ending": 1, "outer_planes_before_relaxing": "S₂, S₄ at 0.4 Å, P at 0.8 Å, P at 1.6 Å (the cut goes through a plane of PS₆, and leaves it partly filled, with S₂)", "on_the_relaxed_bare_face": "each element's outermost atom lies at a depth of 0.0 Å for S, 0.5 Å for P and 1.4 Å for Ti", "note": "The lattice lengths are the unstrained crystal's, and the bare levels the strained film's.", "hse06_gap_eV": 2.33, "r2scan_rvv10_gap_without_spin_orbit_coupling_eV": 1.57, "spin_orbit_coupling_included": false, "bare_ionisation_energy_eV": 7.15, "bare_electron_affinity_eV": 4.82}, "fit": "1 cell of TiP₂S₆(110) on 10 of InSe(0001), with [1-10] along [1-100], in 140.3 Å² and 228 atoms; the film is strained by +3.7% and −4.4% in the plane and +0.7% along its normal", "values": {"valence_offset_eV": -1.3, "conduction_offset_eV": -0.1, "work_of_separation_J_per_m2": 0.15, "shortest_distance_across_A": 3.51, "interface_dipole_eV": 0.15, "alignment": "between types I and II, as the two conduction edges are nearly level"}, "standard_errors": {}, "definitions": {"valence_offset_eV": "The film's valence edge less the substrate's.", "conduction_offset_eV": "The film's conduction edge less the substrate's.", "work_of_separation_J_per_m2": "The energy to part the interface into two relaxed slabs, with the film still strained.", "shortest_distance_across_A": "The shortest distance between an atom of the substrate and one of the film.", "interface_dipole_eV": "How far joining raises the film's levels against the substrate's, from where a common vacuum level puts them."}, "search": ["the learned potential PET-MAD, with D3's dispersion, relaxed 32 placings, and has a work of separation of 0.17 J/m² for this one", "InSe ends, before relaxing and in one cell of its face, in Se, In at 1.3 Å", "TiP₂S₆ ends, before relaxing and in one cell of its face, in S₂, S₄ at 0.4 Å, P at 0.8 Å, P at 1.6 Å (the cut goes through a plane of PS₆, and leaves it partly filled, with S₂)"], "other_endings": [], "bonding": "shortest distance across 3.51 Å (P–Se, the film's atom first); contacts within 1.17 times their covalent radii and 0.7 Å of both atoms' shortest: none", "structure": {"cell_A": [[0.0, 6.973, 0.0], [-20.128, 0.0, 0.0], [0.0, 0.0, 57.6]], "symbols": "Se In In Se Se In In Se Se In In Se Se In In Se Se In In Se Se In In Se Se In In Se Se In In Se Se In In Se Se In In Se Se In In Se Se In In Se Se In In Se Se In In Se Se In In Se Se In In Se Se In In Se Se In In Se Se In In Se Se In In Se Se In In Se Se In In Se Se In In Se Se In In Se Se In In Se Se In In Se Se In In Se Se In In Se Se In In Se Se In In Se S S S S S S P P Ti Ti P P S S S S S S S S S S S S P P Ti Ti P P S S S S S S S S S S S S P P Ti Ti P P S S S S S S S S S S S S P P Ti Ti P P S S S S S S S S S S S S P P Ti Ti P P S S S S S S S S S S S S P P Ti Ti P P S S S S S S", "substrate_atoms": 120, "positions_from_the_learned_potential_A": [[-16.1, 2.33, 6.59], [-14.08, 1.17, 7.86], [-14.09, 1.16, 10.66], [-16.1, 2.32, 11.93], [-14.09, 1.16, 15.06], [-16.1, 2.32, 16.32], [-16.1, 2.32, 19.12], [-14.09, 1.16, 20.38], [-16.1, 2.32, 23.51], [-14.09, 1.16, 24.78], [-14.1, 1.13, 27.55], [-16.11, 2.32, 28.79], [-18.11, 5.82, 6.59], [-16.1, 4.66, 7.86], [-16.1, 4.65, 10.66], [-18.12, 5.81, 11.93], [-16.1, 4.65, 15.06], [-18.12, 5.81, 16.32], [-18.12, 5.81, 19.12], [-16.1, 4.65, 20.38], [-18.12, 5.81, 23.51], [-16.1, 4.65, 24.78], [-16.08, 4.65, 27.57], [-18.1, 5.81, 28.82], [-12.07, 2.33, 6.59], [-10.06, 1.17, 7.86], [-10.06, 1.16, 10.66], [-12.08, 2.32, 11.93], [-10.06, 1.16, 15.06], [-12.08, 2.32, 16.32], [-12.08, 2.32, 19.12], [-10.06, 1.16, 20.38], [-12.08, 2.32, 23.51], [-10.06, 1.16, 24.79], [-10.05, 1.13, 27.59], [-12.09, 2.31, 28.75], [-14.08, 5.82, 6.59], [-12.07, 4.66, 7.86], [-12.08, 4.65, 10.66], [-14.09, 5.81, 11.93], [-12.08, 4.65, 15.06], [-14.09, 5.81, 16.32], [-14.09, 5.81, 19.12], [-12.08, 4.65, 20.38], [-14.09, 5.81, 23.51], [-12.08, 4.65, 24.79], [-12.08, 4.66, 27.58], [-14.09, 5.81, 28.87], [-8.04, 2.33, 6.59], [-6.03, 1.17, 7.86], [-6.04, 1.16, 10.66], [-8.05, 2.32, 11.93], [-6.04, 1.16, 15.06], [-8.05, 2.32, 16.32], [-8.05, 2.32, 19.12], [-6.04, 1.16, 20.38], [-8.05, 2.32, 23.51], [-6.04, 1.16, 24.78], [-6.06, 1.16, 27.59], [-8.06, 2.31, 28.87], [-10.06, 5.82, 6.59], [-8.05, 4.66, 7.86], [-8.05, 4.65, 10.66], [-10.06, 5.81, 11.93], [-8.05, 4.65, 15.06], [-10.06, 5.81, 16.32], [-10.06, 5.81, 19.12], [-8.05, 4.65, 20.38], [-10.06, 5.81, 23.51], [-8.06, 4.65, 24.79], [-8.08, 4.63, 27.59], [-10.07, 5.79, 28.87], [-4.02, 2.33, 6.59], [-2.01, 1.17, 7.86], [-2.01, 1.16, 10.66], [-4.03, 2.32, 11.93], [-2.01, 1.16, 15.06], [-4.03, 2.32, 16.32], [-4.03, 2.32, 19.12], [-2.01, 1.16, 20.38], [-4.03, 2.32, 23.51], [-2.01, 1.16, 24.78], [-2.02, 1.16, 27.59], [-4.03, 2.32, 28.85], [-6.03, 5.82, 6.59], [-4.02, 4.66, 7.86], [-4.03, 4.65, 10.66], [-6.04, 5.81, 11.93], [-4.03, 4.65, 15.06], [-6.04, 5.81, 16.32], [-6.04, 5.81, 19.12], [-4.03, 4.65, 20.38], [-6.04, 5.81, 23.51], [-4.03, 4.65, 24.78], [-4.03, 4.64, 27.58], [-6.05, 5.8, 28.84], [-20.12, 2.33, 6.59], [-18.11, 1.17, 7.86], [-18.12, 1.16, 10.66], [0.0, 2.32, 11.93], [-18.12, 1.16, 15.06], [0.0, 2.32, 16.32], [0.0, 2.32, 19.12], [-18.12, 1.16, 20.38], [0.0, 2.32, 23.51], [-18.12, 1.16, 24.77], [-18.13, 1.16, 27.56], [-0.0, 2.32, 28.86], [-2.01, 5.82, 6.59], [-20.12, 4.66, 7.86], [0.0, 4.65, 10.66], [-2.01, 5.81, 11.93], [0.0, 4.65, 15.06], [-2.01, 5.81, 16.32], [-2.01, 5.81, 19.12], [0.0, 4.65, 20.38], [-2.01, 5.81, 23.51], [-20.13, 4.65, 24.79], [-20.12, 4.64, 27.58], [-2.01, 5.8, 28.85], [-0.57, 0.14, 50.99], [-3.9, 6.64, 51.01], [-1.87, 3.89, 50.81], [-5.9, 3.86, 50.7], [-7.51, 6.94, 50.52], [-9.33, 3.38, 50.53], [-1.89, 5.8, 50.5], [-7.48, 3.34, 49.59], [-5.42, 6.01, 49.56], [-9.95, 3.3, 48.3], [-7.42, 1.19, 48.93], [-2.34, 6.07, 48.31], [-10.96, 5.34, 47.66], [-9.1, 1.13, 47.75], [-7.73, 4.29, 47.82], [-5.73, 0.86, 47.93], [-2.41, 1.09, 47.82], [-14.31, 4.95, 47.7], [-4.06, 5.02, 47.89], [-12.06, 2.28, 47.83], [-16.05, 2.09, 47.54], [-17.51, 5.28, 47.38], [-19.32, 1.66, 47.48], [-0.87, 5.29, 47.16], [-12.55, 4.15, 47.19], [-17.63, 1.6, 46.39], [-15.94, 4.01, 46.05], [-0.85, 0.48, 46.13], [-17.62, 6.44, 45.72], [-12.59, 4.11, 44.98], [-0.96, 2.62, 44.82], [-19.33, 6.35, 44.68], [-17.52, 2.75, 44.71], [-16.05, 5.95, 44.57], [-12.47, 6.08, 44.55], [-4.27, 2.67, 44.49], [-14.3, 3.15, 44.47], [-2.43, 6.7, 44.44], [-5.98, 6.77, 44.37], [-7.44, 3.05, 44.24], [-9.27, 6.45, 44.28], [-11.01, 3.16, 44.19], [-2.55, 1.7, 44.01], [-7.56, 6.33, 43.21], [-5.85, 1.75, 42.9], [-10.86, 5.25, 42.91], [-7.54, 4.19, 42.57], [-2.53, 1.86, 41.81], [-11.03, 0.37, 41.65], [-9.27, 4.1, 41.52], [-7.46, 0.51, 41.55], [-5.98, 3.71, 41.41], [-2.41, 3.83, 41.39], [-14.33, 0.42, 41.32], [-4.24, 0.91, 41.3], [-12.49, 4.46, 41.28], [-16.05, 4.52, 41.21], [-17.51, 0.8, 41.08], [-19.33, 4.21, 41.11], [-0.95, 0.91, 41.02], [-12.61, 6.43, 40.85], [-17.62, 4.08, 40.05], [-15.92, 6.48, 39.74], [-0.8, 3.0, 39.75], [-17.61, 1.94, 39.41], [-12.59, 6.58, 38.65], [-0.96, 5.1, 38.49], [-19.33, 1.86, 38.35], [-17.52, 5.23, 38.39], [-16.05, 1.46, 38.25], [-12.47, 1.58, 38.22], [-4.27, 5.15, 38.16], [-14.3, 5.63, 38.14], [-2.43, 2.21, 38.12], [-5.98, 2.28, 38.05], [-7.44, 5.53, 37.91], [-9.27, 1.96, 37.95], [-11.01, 5.64, 37.86], [-2.55, 4.18, 37.69], [-7.56, 1.83, 36.89], [-5.88, 4.25, 36.58], [-10.91, 0.81, 36.54], [-7.58, 6.67, 36.23], [-2.49, 4.11, 35.47], [-10.97, 2.97, 35.5], [-9.28, 6.6, 35.15], [-7.45, 2.98, 35.23], [-6.0, 6.16, 35.07], [-2.0, 5.97, 34.8], [-14.16, 3.23, 34.75], [-4.25, 3.32, 34.94], [-12.5, 0.19, 34.88], [-15.81, 0.37, 34.68], [-17.8, 3.92, 34.79], [-19.18, 0.13, 34.83], [-0.92, 2.91, 35.01], [-12.44, 2.17, 34.38], [-17.5, 0.05, 33.66], [-15.52, 2.21, 33.09], [-20.03, 4.93, 34.33], [-17.58, 4.86, 33.02], [-11.95, 2.41, 32.22], [-19.43, 4.82, 32.09], [-17.55, 1.24, 32.05], [-15.99, 4.35, 31.91], [-11.89, 4.31, 31.84], [-13.96, 1.58, 31.66], [-10.6, 1.09, 31.76]], "relaxed_positions_A": [[-16.1, 2.33, 6.59], [-14.08, 1.17, 7.86], [-14.09, 1.16, 10.66], [-16.1, 2.32, 11.93], [-14.09, 1.16, 15.06], [-16.1, 2.32, 16.32], [-16.1, 2.32, 19.12], [-14.09, 1.16, 20.38], [-16.1, 2.32, 23.51], [-14.09, 1.16, 24.77], [-14.1, 1.13, 27.54], [-16.12, 2.32, 28.79], [-18.11, 5.82, 6.59], [-16.1, 4.66, 7.86], [-16.1, 4.65, 10.66], [-18.12, 5.81, 11.93], [-16.1, 4.65, 15.06], [-18.12, 5.81, 16.32], [-18.12, 5.81, 19.12], [-16.1, 4.65, 20.38], [-18.12, 5.81, 23.51], [-16.1, 4.65, 24.77], [-16.08, 4.66, 27.56], [-18.11, 5.81, 28.82], [-12.07, 2.33, 6.59], [-10.06, 1.17, 7.86], [-10.06, 1.16, 10.66], [-12.08, 2.32, 11.93], [-10.06, 1.16, 15.06], [-12.08, 2.32, 16.32], [-12.08, 2.32, 19.12], [-10.06, 1.16, 20.38], [-12.08, 2.32, 23.51], [-10.06, 1.16, 24.79], [-10.04, 1.14, 27.57], [-12.09, 2.32, 28.74], [-14.08, 5.82, 6.59], [-12.07, 4.66, 7.86], [-12.08, 4.65, 10.66], [-14.09, 5.81, 11.93], [-12.08, 4.65, 15.06], [-14.09, 5.81, 16.32], [-14.09, 5.81, 19.12], [-12.08, 4.65, 20.38], [-14.09, 5.81, 23.51], [-12.08, 4.65, 24.78], [-12.08, 4.67, 27.57], [-14.09, 5.81, 28.85], [-8.04, 2.33, 6.59], [-6.03, 1.17, 7.86], [-6.04, 1.16, 10.66], [-8.05, 2.32, 11.93], [-6.04, 1.16, 15.06], [-8.05, 2.32, 16.32], [-8.05, 2.32, 19.12], [-6.04, 1.16, 20.38], [-8.05, 2.32, 23.51], [-6.04, 1.16, 24.78], [-6.05, 1.16, 27.58], [-8.05, 2.32, 28.85], [-10.06, 5.82, 6.59], [-8.05, 4.66, 7.86], [-8.05, 4.65, 10.66], [-10.06, 5.81, 11.93], [-8.05, 4.65, 15.06], [-10.06, 5.81, 16.32], [-10.06, 5.81, 19.12], [-8.05, 4.65, 20.38], [-10.06, 5.81, 23.51], [-8.05, 4.65, 24.78], [-8.06, 4.64, 27.57], [-10.06, 5.8, 28.85], [-4.02, 2.33, 6.59], [-2.01, 1.17, 7.86], [-2.01, 1.16, 10.66], [-4.03, 2.32, 11.93], [-2.01, 1.16, 15.06], [-4.03, 2.32, 16.32], [-4.03, 2.32, 19.12], [-2.01, 1.16, 20.38], [-4.03, 2.32, 23.51], [-2.01, 1.16, 24.78], [-2.02, 1.16, 27.58], [-4.03, 2.32, 28.84], [-6.03, 5.82, 6.59], [-4.02, 4.66, 7.86], [-4.03, 4.65, 10.66], [-6.04, 5.81, 11.93], [-4.03, 4.65, 15.06], [-6.04, 5.81, 16.32], [-6.04, 5.81, 19.12], [-4.03, 4.65, 20.38], [-6.04, 5.81, 23.51], [-4.03, 4.65, 24.78], [-4.03, 4.65, 27.57], [-6.04, 5.81, 28.84], [-20.12, 2.33, 6.59], [-18.11, 1.17, 7.86], [-18.12, 1.16, 10.66], [0.0, 2.32, 11.93], [-18.12, 1.16, 15.06], [0.0, 2.32, 16.32], [0.0, 2.32, 19.12], [-18.12, 1.16, 20.38], [0.0, 2.32, 23.51], [-18.12, 1.16, 24.77], [-18.14, 1.16, 27.55], [-0.0, 2.32, 28.85], [-2.01, 5.82, 6.59], [-20.12, 4.66, 7.86], [0.0, 4.65, 10.66], [-2.01, 5.81, 11.93], [0.0, 4.65, 15.06], [-2.01, 5.81, 16.32], [-2.01, 5.81, 19.12], [0.0, 4.65, 20.38], [-2.01, 5.81, 23.51], [-20.13, 4.65, 24.78], [-20.13, 4.64, 27.57], [-2.01, 5.81, 28.85], [-0.57, 0.12, 51.0], [-3.91, 6.62, 51.02], [-1.87, 3.87, 50.82], [-5.9, 3.84, 50.71], [-7.51, 6.92, 50.53], [-9.33, 3.35, 50.54], [-1.89, 5.78, 50.51], [-7.48, 3.32, 49.6], [-5.43, 5.99, 49.57], [-9.95, 3.28, 48.31], [-7.42, 1.17, 48.94], [-2.34, 6.05, 48.32], [-10.97, 5.31, 47.67], [-9.1, 1.11, 47.76], [-7.73, 4.27, 47.83], [-5.74, 0.84, 47.94], [-2.41, 1.07, 47.83], [-14.31, 4.92, 47.72], [-4.06, 5.0, 47.9], [-12.07, 2.26, 47.84], [-16.05, 2.07, 47.55], [-17.51, 5.26, 47.39], [-19.33, 1.64, 47.5], [-0.87, 5.27, 47.17], [-12.55, 4.13, 47.2], [-17.63, 1.58, 46.4], [-15.95, 3.99, 46.06], [-0.85, 0.46, 46.14], [-17.62, 6.42, 45.73], [-12.6, 4.08, 44.99], [-0.97, 2.6, 44.83], [-19.34, 6.33, 44.69], [-17.52, 2.73, 44.72], [-16.05, 5.93, 44.58], [-12.48, 6.06, 44.56], [-4.27, 2.65, 44.5], [-14.31, 3.13, 44.48], [-2.43, 6.68, 44.46], [-5.99, 6.75, 44.38], [-7.45, 3.03, 44.25], [-9.27, 6.43, 44.29], [-11.02, 3.14, 44.2], [-2.55, 1.68, 44.02], [-7.56, 6.31, 43.22], [-5.86, 1.73, 42.91], [-10.87, 5.22, 42.92], [-7.55, 4.16, 42.58], [-2.53, 1.84, 41.82], [-11.03, 0.35, 41.66], [-9.27, 4.08, 41.53], [-7.46, 0.49, 41.56], [-5.99, 3.68, 41.42], [-2.41, 3.81, 41.4], [-14.33, 0.4, 41.33], [-4.24, 0.88, 41.32], [-12.5, 4.43, 41.29], [-16.05, 4.5, 41.22], [-17.51, 0.78, 41.09], [-19.34, 4.18, 41.13], [-0.95, 0.89, 41.03], [-12.62, 6.41, 40.86], [-17.62, 4.06, 40.06], [-15.92, 6.45, 39.75], [-0.81, 2.98, 39.76], [-17.61, 1.92, 39.42], [-12.6, 6.56, 38.66], [-0.97, 5.08, 38.5], [-19.34, 1.84, 38.36], [-17.52, 5.21, 38.4], [-16.05, 1.44, 38.26], [-12.48, 1.56, 38.24], [-4.27, 5.13, 38.17], [-14.31, 5.61, 38.15], [-2.43, 2.19, 38.13], [-5.99, 2.26, 38.06], [-7.45, 5.51, 37.92], [-9.27, 1.94, 37.96], [-11.02, 5.62, 37.87], [-2.55, 4.16, 37.7], [-7.57, 1.8, 36.91], [-5.9, 4.23, 36.59], [-10.93, 0.79, 36.54], [-7.58, 6.65, 36.23], [-2.49, 4.12, 35.48], [-10.97, 2.97, 35.53], [-9.29, 6.58, 35.17], [-7.44, 2.95, 35.23], [-6.02, 6.13, 35.07], [-1.98, 5.96, 34.8], [-14.18, 3.22, 34.74], [-4.25, 3.33, 34.94], [-12.49, 0.19, 34.85], [-15.83, 0.41, 34.7], [-17.78, 3.92, 34.77], [-19.18, 0.1, 34.85], [-0.91, 2.91, 35.02], [-12.43, 2.19, 34.39], [-17.49, 0.05, 33.65], [-15.53, 2.23, 33.07], [-20.0, 4.92, 34.33], [-17.56, 4.9, 32.99], [-11.9, 2.45, 32.24], [-19.44, 4.84, 32.09], [-17.57, 1.26, 32.05], [-16.0, 4.35, 31.86], [-11.86, 4.35, 31.88], [-13.96, 1.58, 31.69], [-10.59, 1.1, 31.8]], "largest_force_eV_per_A": 0.075}, "notes_on_the_results": {"warnings": ["Alone, the slab of TiP₂S₆ has states deep in its gap, as a face that isn't fully reconstructed does. Its bare levels, the dipole and the work may therefore be far from a real surface's, and so may the line-up where the crystals hardly bond.", "The joined cell has rearranged, moving an atom of Ti in TiP₂S₆ by 1.4 Å, and another search could end elsewhere.", "Alone, the slab of TiP₂S₆ has rearranged, moving an atom of Ti by 1.4 Å, much as in the joined cell. Its bare levels are that slab's, and the work is measured against it."]}, "run_times": ["structure search with the learned potential PET-MAD and D3 (228 atoms): 792 s on 16 vCPUs (AMD EPYC).", "r²SCAN+rVV10 potentials and edges of a bulk crystal in our DFT code, 2 runs (8 to 18 atoms): 8 to 48 s each on 16 vCPUs (Intel Xeon).", "HSE06 band edges of a bulk crystal in our DFT code, 2 runs (8 to 18 atoms): 14 to 22 s each on 16 vCPUs (AMD EPYC, Intel Xeon).", "r²SCAN+rVV10 relaxation of a slab in our DFT code, 3 runs (108 to 228 atoms): 181 to 901 s each on 16 vCPUs (Intel Xeon).", "r²SCAN+rVV10 single point of a slab in our DFT code (228 atoms): 403 s on 60 vCPUs (AMD EPYC).", "r²SCAN+rVV10 single point of a slab in our DFT code, 2 runs (108 to 120 atoms): 152 to 613 s each on 16 vCPUs (Intel Xeon)."]}